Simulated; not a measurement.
{"formula": "Sr4Au9Ga13", "space_group": "P-6m2", "property": "plasma frequency and Fermi velocity", "method": {"name": "r²SCAN", "program": "The DFT code and BoltzTraP2 26.3.1", "known_error": "In our tests on 28 metals, its plasma frequencies missed the measured ones by 13% in the median and were mostly too high, most of all in the magnets Fe and FeSn, at 1.7 and 2.6 times the measured."}, "notes": ["BoltzTraP2 interpolated the bands from 256 irreducible k-points. The sums over the Fermi surface are at 300 K, without spin–orbit coupling. The plasma frequency is Drude's, unscreened. All electrons are taken to have one mean free path λ, which isn't calculated. Correlations that make electrons heavier are left out."], "structure": {"cell": {"a": 11.887, "c": 4.316}, "sites": [["Sr", "1a", 0, 0, 0], ["Sr", "3k", 0.462, 0.538, 0.5], ["Au", "3j", 0.2098, 0.7902, 0], ["Au", "3j", 0.5808, 0.4192, 0], ["Au", "3k", 0.8749, 0.1251, 0.5], ["Ga", "1c", "1/3", "2/3", 0], ["Ga", "3k", 0.1329, 0.8671, 0.5], ["Ga", "3k", 0.7463, 0.2537, 0.5], ["Ga", "6l", 0.323, 0.0435, 0]], "relaxed_in": "r²SCAN", "starting_structure": "a guess, made by putting other elements into another crystal's structure, and relaxing or resizing it with learned potentials"}, "values": {"plasma_frequency_eV": 3.77, "rms_fermi_velocity_1e5_m_per_s": 5.46, "resistivity_times_mean_free_path_1e-16_ohm_m2": 20.1, "lowest_plasma_frequency_eV": 2.88, "highest_plasma_frequency_eV": 5.1, "resistivity_times_mean_free_path_along_best_axis_1e-16_ohm_m2": 11.3, "resistivity_times_mean_free_path_along_worst_axis_1e-16_ohm_m2": 33.0}, "ground_state": {"method": "r²SCAN", "program": "dft", "energy_above_hull_meV_per_atom": 6, "magnetic_order": "none"}, "notes_on_the_results": {"notes": ["The plasma frequency is 2.88 eV in the ab plane and 5.10 along c, with a root mean square of 3.77. On their own k-mesh, these sums have 0.37 states per eV and atom at the Fermi level.", "The resistivity times λ is 33.0 × 10⁻¹⁶ Ω m² in the ab plane and 11.3 along c, with a harmonic mean of 20.1."]}, "run_times": {"this_property": ["r²SCAN single point with band energies, 7 runs (26 atoms, 144 k-points): from 39 s (bands at 24 k-points) to 6.2 min (bands at 320 k-points) on 16 vCPUs (Intel Xeon), summing to 24 min.", "BoltzTraP2, band interpolation and Boltzmann transport, 4 runs (26 atoms, 14 bands): from 2 s (24 irreducible k-points) to 6 s (110 irreducible k-points) on 4 vCPUs (AMD EPYC), summing to 15 s.", "Together these used 6.3 vCPU-hours."]}}